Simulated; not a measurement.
{"subject": "a clean grain boundary", "material": "RhAl (CsCl type)", "boundary": "Σ7 (321)[-111] symmetric tilt boundary", "method": "Plane-wave PAW DFT in our DFT code, at 0 K, without vibrations or spin–orbit coupling. The cell is a periodic bicrystal of 60 atoms, with two equivalent boundaries about 12 Å apart. r²SCAN relaxed its atoms (to 0.01 eV/Å, from a shaken start in place of the program's test for saddles) and its third vector, with the other two held at r²SCAN's bulk lattice. The boundary's energy is the bicrystal's excess over the perfect crystal, on the same k-points in the plane. The work of separation is the energy to part one boundary into two faces in the same repeat, so it has no plastic work and no larger reconstruction. The faces are as the cut leaves them, and may keep part of the boundary. r²SCAN relaxed the faces on a coarser mesh, and their energy is on the bicrystal's. The values in PBEsol and RPBE are single points on r²SCAN's structures, scaled evenly to each method's own bulk volume. The bicrystal's mesh has 104 k-points, a Gaussian smearing of 0.15 eV is extrapolated to none, and the smooth cutoff's middle is 450 eV in r²SCAN, 450 eV in PBEsol and 450 eV in RPBE. The search for lower electronic states was on for these energies.", "search": "Potentials only proposed the structures. 511 trials, many with annealing, varied the grains' slide and the boundary's number of atoms, in repeats of up to 2 coincidence cells, at the crystal's own composition. Most ran on the learned potential NEP89, and the learned potential PET-MAD ranked the best. The first two searches, which were independent, ended on the same energy. No other form came close on the potential, and r²SCAN relaxed this one. The cut is the weakest that the potential found among 39 flat and wavy ones.", "lab_check": "Our energies of conducting compounds' boundaries have no lab check, as we found no usable measurement.", "our_tests": "These are of samples from all our crystals. Of 62 boundaries searched again, about three times as long and from other seeds, 4 fell by 3 to 5% in energy and no other by over 1%. In 30, grains 1.7 times as thick changed the energy by 1.3% on average (at most 6.5%), and the excess volume by 0.03 Å (10% of its mean). Relaxing 13 again, with no symmetry and the program's own tolerances and test for saddles, left 12 within 0.5%, while one grain of the other transformed. On six, VASP's r²SCAN was within 3% of our DFT code's in the work of separation, and in the energy within 4%, or 0.003 J/m² for a twin of 0.02.", "doubts": ["Its work of separation is an upper bound, as a larger repeat or a further search may find a weaker cut."], "geometry": {"relation": "The upper grain is the lower one turned by 180° about the boundary's normal.", "disorientation_deg": 38.2, "lower_grain's_directions": {"x": "[-111]", "y": "[1-45]"}, "r²SCAN_lattice_constants_A": [2.979, 2.979, 2.979], "in_series": ["symmetric tilt about [-111], at 38.2° (the tilt angle, which is 0° on (110))", "symmetric tilt about [11-2], at 135.6° (the tilt angle, which is 0° on (1-10))"]}, "boundary_energy_J_m2": {"r²SCAN": 1.341, "PBEsol": 1.293, "RPBE": 1.119}, "work_of_separation_J_m2": {"r²SCAN": 3.21, "PBEsol": 3.4, "RPBE": 2.61}, "agreement": "The methods agree on the sign of the boundary's energy, and span 17% of r²SCAN's value. The methods agree on the sign of the work of separation, and span 25% of r²SCAN's value.", "r²SCAN_form": {"about": "A bond joins unlike atoms within 3.22 Å, so any between like atoms go uncounted. An atom is disturbed if its nearest shells, of twelve or more atoms, lie, as a root mean square, over a tenth of the shortest bond from their places in either grain. A hole's radius is the distance from its middle to the nearest nucleus. Counts are for one boundary.", "excess_volume_A3_per_A2": 0.37, "repeat_in_coincidence_cells": 1, "repeat's_area_A2": 33.2, "the_boundary's_plane_is": "no mirror or glide plane", "disturbed_atoms_per_nm2": 36.2, "net_bonds_missing_per_nm2": 18.1, "bonds_cut_in_separation_per_nm2": 18.1, "shortest_distances_A": {"bicrystal": {"Al–Al": 2.78, "Al–Rh": 2.42, "Rh–Rh": 2.84}, "bulk": {"Al–Al": 2.98, "Al–Rh": 2.58, "Rh–Rh": 2.98}}, "roomiest_hole's_radius_A": {"bicrystal": 2.08, "bulk": 1.67}}, "r²SCAN_sites": {"about": "The 12 most disturbed of the boundary's unlike sites, and then the bulk's.", "columns": ["element", "height_over_the_boundary_A", "in_each_repeat", "bonds", "shortest_bond_A", "mean_bond_A", "voronoi_volume_A3", "bader_charge_e"], "rows": [["Rh", 0.43, 1, 7, 2.42, 2.54, 13.8, -2.38], ["Al", 0.41, 1, 7, 2.43, 2.58, 14.1, 2.02], ["Al", 0.81, 1, 7, 2.59, 2.67, 15.8, 1.87], ["Rh", 1.05, 1, 7, 2.52, 2.59, 14.9, -2.14], ["Al", -0.8, 1, 7, 2.56, 2.62, 14.4, 1.92], ["Rh", -0.83, 1, 7, 2.54, 2.59, 14.1, -1.97], ["Rh", -1.85, 1, 7, 2.43, 2.52, 13.2, -2.43], ["Rh", 1.97, 1, 7, 2.5, 2.58, 13.6, -1.87], ["Al", 1.94, 1, 7, 2.47, 2.55, 13.4, 2.08], ["Al", -1.82, 1, 7, 2.42, 2.53, 13.3, 2.08], ["Al", -2.22, 1, 7, 2.5, 2.63, 15.2, 1.98], ["Rh", -2.38, 1, 7, 2.53, 2.59, 14.7, -1.92], ["Rh", "bulk", null, 8, 2.58, 2.58, 13.2, -2.15], ["Al", "bulk", null, 8, 2.58, 2.58, 13.2, 2.15]]}, "r²SCAN_structure": {"about": "The relaxed bicrystal, in Cartesian Å. One boundary lies at z = 12.31, and the other at about 0.", "cell": [[5.159, 0.0, 0.0], [1.72, 6.434, 0.0], [0.0, 0.0, 24.614]], "atoms": ["Al 4.30 1.19 0.41", "Rh 1.74 1.07 0.43", "Al 6.07 3.51 0.81", "Rh 3.49 3.62 1.05", "Al 2.55 5.78 1.94", "Rh 5.15 5.79 1.97", "Al 2.62 1.72 2.66", "Rh 5.18 1.69 2.71", "Al 4.28 3.96 3.44", "Rh 1.70 3.96 3.47", "Al 6.01 6.28 4.27", "Rh 3.43 6.28 4.31", "Rh 3.43 2.14 5.08", "Al 0.85 2.14 5.09", "Al 2.55 4.43 5.84", "Rh 5.14 4.43 5.85", "Rh 5.13 0.30 6.67", "Al 2.55 0.30 6.67", "Rh 1.70 2.61 7.45", "Al 4.29 2.60 7.51", "Rh 3.41 4.87 8.21", "Al 5.96 4.87 8.22", "Rh 3.38 0.80 9.01", "Al 0.83 0.79 9.07", "Rh 5.13 3.03 9.92", "Al 2.55 3.04 10.09", "Rh 1.68 5.36 10.46", "Al 4.24 5.33 10.49", "Rh 1.69 1.10 11.48", "Al 4.25 1.14 11.51", "Al 2.58 5.24 12.71", "Rh 5.14 5.36 12.74", "Al 0.81 2.92 13.11", "Rh 3.39 2.82 13.36", "Al 4.33 0.65 14.25", "Rh 1.72 0.64 14.28", "Al 4.26 4.72 14.97", "Rh 1.70 4.74 15.02", "Al 2.60 2.48 15.75", "Rh 5.18 2.48 15.78", "Al 0.87 0.16 16.58", "Rh 3.45 0.15 16.62", "Rh 3.45 4.30 17.39", "Al 6.03 4.30 17.39", "Al 4.33 2.00 18.14", "Rh 1.74 2.01 18.16", "Rh 1.74 6.14 18.98", "Al 4.32 6.14 18.98", "Rh 5.18 3.83 19.76", "Al 2.59 3.83 19.81", "Rh 3.47 1.57 20.51", "Al 0.92 1.56 20.52", "Rh 3.50 5.63 21.32", "Al 6.05 5.65 21.38", "Rh 1.75 3.40 22.23", "Al 4.33 3.40 22.40", "Rh 5.20 1.08 22.76", "Al 2.64 1.10 22.80", "Rh 5.19 5.34 23.79", "Al 2.63 5.29 23.82"]}, "run_times": ["search for the boundary's low forms, on the learned potential NEP89 (in LAMMPS) and the learned potential PET-MAD, 2 runs: 323 to 333 s each on 16 vCPUs (AMD EPYC).", "r²SCAN relaxation of the bulk, in our DFT code (2 atoms): 17 s on 16 vCPUs (AMD EPYC).", "r²SCAN relaxation of one form of the boundary, with single points of it and of the perfect crystal, in our DFT code (60 atoms): 116 s on 16 vCPUs (AMD EPYC).", "r²SCAN single points of the bicrystal and the perfect crystal, in our DFT code (60 atoms): 226 s on 16 vCPUs (AMD EPYC).", "search for the weakest cut, on the learned potential PET-MAD (60 atoms): 33 s on 16 vCPUs (AMD EPYC).", "r²SCAN relaxation and single point of the cleaved cell, in our DFT code (60 atoms): 289 s on 16 vCPUs (AMD EPYC).", "PBEsol relaxation of the bulk, in our DFT code (2 atoms): 13 s on 16 vCPUs (AMD EPYC).", "PBEsol single points of the bicrystal and the perfect crystal, in our DFT code (60 atoms): 144 s on 16 vCPUs (AMD EPYC).", "PBEsol single point of the cleaved cell, in our DFT code (60 atoms): 143 s on 16 vCPUs (AMD EPYC).", "RPBE relaxation of the bulk, in our DFT code (2 atoms): 14 s on 16 vCPUs (AMD EPYC).", "RPBE single points of the bicrystal and the perfect crystal, in our DFT code (60 atoms): 122 s on 16 vCPUs (AMD EPYC).", "RPBE single point of the cleaved cell, in our DFT code (60 atoms): 174 s on 16 vCPUs (AMD EPYC)."]}